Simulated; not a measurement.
{"material": "amorphous Si₆₉Al₃₁ oxynitride with 26% N", "family": "silicate, aluminate and oxynitride glasses", "design": {"Al": 31, "Mg": 0, "Sr": 0, "La": 0, "Y": 0, "Sc": 0, "Ta": 0, "Ti": 0, "nitrogen": 26}, "nominal_atomic_percent": {"Si": 26.21, "Al": 11.78, "O": 45.89, "N": 16.12}, "method": "One small cell of this glass, which a learned potential quenched from the melt. r²SCAN in the DFT code relaxed the atoms without spin, in a cell whose volume the potential had set, and HSE06 was run on the result. A gap lies between a cell's highest filled and lowest empty levels at Γ, so tail and defect states count. The formation energy is from the elements' crystals and O₂ and N₂ molecules, with no correction. The quench is many orders of magnitude faster than any real melt's, and the glass has no hydrogen or pores, so a deposited film may be denser or lighter. This composition may crystallise, unmix or lose nitrogen when it is really melted.", "check_against_measurements": "None of these values has been checked against measurements.", "atoms_in_the_cell": {"Al": 9, "N": 13, "O": 36, "Si": 21}, "shows_crystalline_order": false, "formation_energy_ev_per_atom": -2.394, "r2scan_gap_ev": 3.878, "hse06_gap_ev": 4.841, "relaxation": {"converged": true, "steps": 6, "energy_change_ev": -0.082, "largest_force_left_ev_per_angstrom": 0.017}, "structure_from_the_learned_potential": {"cubic_cell_side_angstrom": 10.017, "positions_angstrom": {"Al": [[9.885, 6.754, 6.338], [1.516, 8.688, 7.106], [2.57, 0.094, 0.058], [4.001, 0.003, 2.756], [2.048, 7.942, 4.088], [5.271, 8.505, 0.537], [1.879, 7.868, 1.435], [0.311, 4.705, 1.292], [2.61, 5.402, 9.747]], "N": [[5.228, 2.682, 4.579], [5.883, 1.581, 7.71], [3.654, 5.946, 8.289], [8.435, 7.108, 9.834], [1.627, 3.94, 2.577], [3.169, 2.134, 6.562], [3.559, 8.966, 1.207], [3.051, 1.38, 3.588], [6.232, 6.945, 0.971], [8.58, 5.158, 1.945], [1.89, 1.529, 1.049], [7.527, 2.607, 2.731], [1.076, 6.417, 0.423]], "O": [[1.002, 1.823, 8.476], [3.9, 5.011, 3.924], [6.374, 5.435, 8.484], [0.589, 2.734, 6.033], [6.553, 4.901, 3.894], [0.991, 8.885, 0.065], [3.55, 5.297, 1.207], [4.546, 7.669, 6.292], [6.235, 9.832, 10.011], [1.468, 4.039, 9.755], [8.983, 4.116, 4.475], [6.382, 8.422, 4.582], [3.729, 8.58, 3.969], [8.154, 7.66, 2.76], [1.383, 7.582, 5.662], [5.684, 0.534, 2.942], [8.569, 7.302, 5.417], [8.087, 3.041, 6.741], [8.901, 9.558, 4.16], [2.173, 6.66, 2.901], [4.621, 0.232, 5.531], [0.231, 7.68, 7.88], [8.937, 0.453, 1.668], [8.005, 0.543, 7.818], [9.645, 2.889, 0.782], [1.247, 0.211, 6.475], [0.467, 1.522, 3.365], [5.492, 7.835, 8.732], [4.391, 3.52, 8.563], [3.595, 0.974, 8.979], [5.158, 4.788, 6.249], [2.913, 8.547, 8.138], [7.222, 1.173, 5.162], [7.443, 1.991, 0.015], [9.812, 5.111, 6.738], [1.063, 8.91, 2.87]], "Si": [[7.854, 6.677, 1.512], [1.064, 2.48, 9.954], [4.917, 8.725, 5.138], [1.5, 1.736, 6.887], [8.339, 1.954, 1.346], [4.106, 7.501, 7.849], [1.828, 2.186, 2.677], [2.865, 5.121, 2.664], [7.968, 8.222, 4.267], [6.842, 0.878, 8.999], [4.25, 1.998, 7.949], [6.442, 1.707, 3.794], [7.302, 1.608, 6.722], [3.899, 1.666, 5.051], [9.861, 0.086, 2.99], [6.736, 6.755, 9.365], [0.085, 7.517, 9.541], [9.364, 3.761, 6.007], [4.931, 4.876, 7.857], [5.21, 4.377, 4.67], [7.927, 4.244, 3.248]]}}, "structure_relaxed_by_dft": {"cubic_cell_side_angstrom": 10.017, "positions_angstrom": {"Al": [[9.881, 6.724, 6.32], [1.507, 8.682, 7.106], [2.567, 0.116, 0.049], [3.979, 0.027, 2.745], [2.049, 7.946, 4.088], [5.272, 8.496, 0.55], [1.874, 7.868, 1.424], [0.311, 4.706, 1.315], [2.603, 5.395, 9.736]], "N": [[5.231, 2.686, 4.569], [5.894, 1.558, 7.721], [3.631, 5.958, 8.268], [8.418, 7.099, 9.829], [1.631, 3.948, 2.583], [3.178, 2.127, 6.576], [3.544, 8.977, 1.198], [3.046, 1.397, 3.598], [6.215, 6.922, 0.97], [8.588, 5.184, 1.969], [1.893, 1.536, 1.059], [7.536, 2.605, 2.743], [1.062, 6.418, 0.435]], "O": [[1.023, 1.802, 8.496], [3.922, 5.003, 3.894], [6.363, 5.455, 8.449], [0.591, 2.721, 6.037], [6.571, 4.907, 3.906], [0.982, 8.871, 0.047], [3.536, 5.325, 1.193], [4.553, 7.702, 6.3], [6.261, 9.805, 10.016], [1.459, 4.036, 9.756], [9.006, 4.114, 4.47], [6.402, 8.432, 4.599], [3.734, 8.589, 3.973], [8.131, 7.709, 2.72], [1.385, 7.581, 5.662], [5.673, 0.53, 2.94], [8.58, 7.242, 5.36], [8.083, 3.022, 6.723], [8.935, 9.542, 4.19], [2.168, 6.666, 2.902], [4.633, 0.252, 5.535], [0.22, 7.662, 7.869], [8.946, 0.441, 1.681], [8.025, 0.54, 7.822], [9.644, 2.892, 0.801], [1.242, 0.206, 6.482], [0.458, 1.54, 3.38], [5.464, 7.84, 8.754], [4.403, 3.531, 8.56], [3.615, 1.002, 9.007], [5.145, 4.794, 6.234], [2.903, 8.564, 8.142], [7.213, 1.147, 5.155], [7.459, 1.967, 0.015], [9.806, 5.09, 6.76], [1.069, 8.92, 2.855]], "Si": [[7.836, 6.677, 1.511], [1.063, 2.483, 9.966], [4.927, 8.748, 5.133], [1.507, 1.735, 6.903], [8.339, 1.942, 1.356], [4.091, 7.517, 7.846], [1.819, 2.202, 2.687], [2.875, 5.125, 2.653], [7.983, 8.217, 4.251], [6.857, 0.856, 9.001], [4.271, 2.003, 7.955], [6.439, 1.702, 3.791], [7.306, 1.585, 6.718], [3.901, 1.677, 5.061], [9.865, 0.101, 3.006], [6.706, 6.753, 9.361], [0.067, 7.503, 9.532], [9.356, 3.742, 6.005], [4.911, 4.887, 7.839], [5.221, 4.376, 4.658], [7.934, 4.243, 3.259]]}}, "run_times": ["a learned potential's quench at 7 K/ps in LAMMPS, 4 melts to a run, 4 runs (400 to 403 atoms): 3,716 to 5,460 s each on 4 vCPUs (AMD EPYC).", "a learned potential's quench of 6 small cells in LAMMPS (79 atoms): 296 s on 4 vCPUs (Intel Xeon).", "r²SCAN relaxation, 6 runs (79 atoms): 13 to 44 s each on 16 vCPUs (AMD EPYC, Intel Xeon).", "r²SCAN single point, 6 runs (79 atoms): 6 to 12 s each on 16 vCPUs (AMD EPYC, Intel Xeon).", "HSE06 single point, 6 runs (79 atoms): 11 to 38 s each on 16 vCPUs (AMD EPYC, Intel Xeon)."]}